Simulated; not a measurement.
{"property": "ideal strength in uniaxial strain", "host": "NbN", "host_structure": "rock-salt", "load": "uniaxial strain normal to (1 1 1)", "series": ["Ideal strengths of rock-salt NbN", "The ideal strength of rock-salt crystals in uniaxial strain normal to (1 1 1)"], "definition": "The crystal is stretched along z, the normal to (1 1 1), with that plane's lattice held, as in a film on a rigid substrate. Its atoms relax, and its planes may slide. The x axis is along [1 -1 0]. The ideal strength is the first peak of the true stress against the engineering strain, along a path that keeps the cell's periodicity and the symmetry that the load leaves. It is an upper bound for a crystal with no defects, and real ones usually fail far below it.", "method": "r²SCAN, PBEsol and RPBE each relaxed the crystal and followed its own path, in VASP 6.6.1 (a patched build), in a cell of 2 atoms with 6,859 k-points and Methfessel–Paxton smearing of 0.2 eV. All values are from plane waves to 600 eV and the PAW datasets Nb_sv_GW and N_GW_new. Stresses were corrected for the basis's Pulay stress. An optimiser of ours relaxed whatever the load's symmetry leaves free, until what was left should change the stress by about 1% or 0.02 GPa, though a point, even the peak, can be some 6% high where the crystal is about to give way. A fall of under 2% or 0.12 GPa isn't counted as a peak. The peak is the highest calculated point, so its strain can be off by half a step, and its stress can be about 2% low. The runs had no spin, and at the highest stress a start from parallel moments found no lower state. There is no spin–orbit coupling, zero-point motion or temperature.", "known_errors": "Values of this sort haven't been checked against measurements. In a sample of cases, a finer k-mesh with less smearing moved most peaks by under 1%, but several metals' by up to 7%. Where a curve pauses, the mesh can also decide whether that pause counts as the first peak, and so change the value severalfold. Single points in a second code, our DFT code, on the same structures gave most peak stresses within 2%, and all over 1 GPa within 6%. A metal's first slope is less certain than its peak. ", "doubts": ["Some of these results are doubtful; see the notes after them."], "peak_stress_GPa": {"r2SCAN": 85.3, "PBEsol": 85.6, "RPBE": 75.2}, "agreement": "The methods span 10.4 GPa, or 13% of their mean size.", "strain_at_the_peak_percent": {"r2SCAN": 54.0, "PBEsol": 54.0, "RPBE": 51.0}, "how_the_path_ends": {"r2SCAN, PBEsol and RPBE": "The stress passes through a smooth peak."}, "earlier_instability": "Whether a distortion that the path forbids sets in earlier wasn't tested.", "peak_stress_over_modulus_under_this_load_r2SCAN": 0.208, "unstrained_crystal": {"space_group": "Fm-3m (225)", "conventional_cell_to_which_the_indices_refer": {"r2SCAN": {"a_ang": 4.411}, "PBEsol": {"a_ang": 4.381}, "RPBE": {"a_ang": 4.442}}, "modulus_under_this_load_from_the_elastic_constants_r2SCAN_GPa": 411, "the_same_from_a_parabola_through_the_path's_first_three_points_r2SCAN_GPa": 406, "structure_r2SCAN": {"cell_ang": [[-1.56, -0.9, 2.547], [1.56, -0.9, 2.547], [0.0, 1.801, 2.547]], "atoms_ang": ["Nb 0.000 0.000 0.000", "N 0.000 0.000 3.820"]}}, "path_r2SCAN": {"columns": ["strain_percent", "stress_GPa", "energy_meV_per_atom", "volume_change_percent", "the_Nb–N_bond_that_stretches_most_ang"], "rows": ["0.0 | 0.0 | 0.0 | 0.0 | 2.206", "1.2 | 4.77 | 1.9 | 1.2 | 2.214", "3.0 | 11.5 | 11.8 | 3.0 | 2.228", "6.0 | 21.9 | 45.6 | 6.0 | 2.251", "9.0 | 30.5 | 98.6 | 9.0 | 2.274", "12.0 | 37.6 | 167.4 | 12.0 | 2.297", "15.0 | 43.0 | 248.8 | 15.0 | 2.321", "18.0 | 47.9 | 340.1 | 18.0 | 2.345", "21.0 | 53.3 | 441.9 | 21.0 | 2.37", "24.0 | 58.8 | 554.6 | 24.0 | 2.395", "27.0 | 64.0 | 678.1 | 27.0 | 2.42", "30.0 | 68.9 | 811.7 | 30.0 | 2.446", "33.0 | 73.2 | 954.6 | 33.0 | 2.472", "36.0 | 76.8 | 1105.5 | 36.0 | 2.498", "39.0 | 79.7 | 1262.9 | 39.0 | 2.525", "42.0 | 81.9 | 1425.5 | 42.0 | 2.552", "45.0 | 83.6 | 1591.9 | 45.0 | 2.579", "48.0 | 84.7 | 1761.1 | 48.0 | 2.607", "51.0 | 85.3 | 1932.0 | 51.0 | 2.634", "54.0 | 85.3 | 2103.7 | 54.0 | 2.662", "57.0 | 84.5 | 2274.5 | 57.0 | 2.691", "60.0 | 83.2 | 2443.2 | 60.0 | 2.719"]}, "path_PBEsol_strain_percent_and_stress_GPa": "0.0 0.02; 1.2 4.98; 3.0 12.0; 6.0 22.8; 9.0 31.8; 12.0 39.2; 15.0 44.8; 18.0 49.6; 21.0 54.9; 24.0 60.3; 27.0 65.3; 30.0 70.0; 33.0 74.1; 36.0 77.6; 39.0 80.3; 42.0 82.4; 45.0 84.0; 48.0 85.0; 51.0 85.6; 54.0 85.6; 57.0 84.9; 60.0 83.6", "path_RPBE_strain_percent_and_stress_GPa": "0.0 0.0; 1.2 4.39; 3.0 10.6; 6.0 20.1; 9.0 27.9; 12.0 34.3; 15.0 39.2; 18.0 43.5; 21.0 48.2; 24.0 53.1; 27.0 57.6; 30.0 61.8; 33.0 65.4; 36.0 68.5; 39.0 70.9; 42.0 72.7; 45.0 73.9; 48.0 74.8; 51.0 75.2; 54.0 75.0; 57.0 74.1; 60.0 72.8", "at_the_highest_stress_r2SCAN": {"space_group": "R-3m (166)", "stresses_xx_yy_zz_yz_xz_xy_GPa_tension_positive": [29.0, 29.0, 85.3, 0.0, 0.0, 0.0], "bonds_in_the_cell_with_their_lengths_unstrained_and_here_ang": ["6 Nb–N: 2.21 to 2.66"], "structure": {"cell_ang": [[-1.56, -0.9, 3.922], [1.56, -0.9, 3.922], [0.0, 1.801, 3.922]], "atoms_ang": ["Nb 0.000 0.000 0.000", "N 0.000 0.000 5.883"]}}, "notes_on_the_results": {"doubts": ["In r²SCAN this structure is unstable, or nearly so, even with no load: its lowest phonon is 10.63i THz at q = (1, 0, 0), and its stiffness's least eigenvalue 65 GPa. So the values are those of a crystal that may distort only as far as its cell and symmetry allow.", "The peak is far out, so a distortion that the path forbids may well set in much earlier."]}, "run_times": ["r²SCAN relaxation of the crystal, in VASP (2 atoms): 236 s on 16 vCPUs (AMD EPYC).", "r²SCAN relaxations along the path, in VASP (2 atoms): 1,123 s on 16 vCPUs (Intel Xeon).", "r²SCAN single point at the peak, and a trial of moments, in VASP (2 atoms): 323 s on 16 vCPUs (AMD EPYC).", "r²SCAN phonons and stiffness of the unstrained crystal, in VASP (32 atoms): 1,717 s on 32 vCPUs (AMD EPYC).", "PBEsol relaxation of the crystal, in VASP (2 atoms): 28 s on 16 vCPUs (Intel Xeon).", "PBEsol relaxations along the path, in VASP (2 atoms): 458 s on 16 vCPUs (Intel Xeon).", "RPBE relaxation of the crystal, in VASP (2 atoms): 28 s on 16 vCPUs (AMD EPYC).", "RPBE relaxations along the path, in VASP (2 atoms): 589 s on 16 vCPUs (AMD EPYC)."]}